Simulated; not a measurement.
{"reaction": "Mo((CH3)3CN)2Cl2 + OH → Mo(CH3C(CH2)(CH3)N)((CH3)3CN)Cl2 + H2O", "what": "Abstraction in the gas: OH takes H from C.", "abbreviations": {"(CH3)3CN": "tert-butylimido, bound by N"}, "about": "One reaction of two uncharged molecules in the gas. The first is a precursor for atomic layer or chemical vapour deposition, a fragment of one or the product of its earlier exchanges, and the other a co-reactant, etchant, by-product or radical that it may meet. Such reactions run where doses overlap, and are only analogues of those on a surface. The reaction was listed by rule, so the same pair may react faster in another way, and its molecules may never have been made. Each is taken as a monomer, though some, such as BH3 and many of Al's, dimerise. Formulas show which atoms are joined, and no multiple bonds.", "method": {"program": "PySCF 2.15.1, in Gaussian basis sets with density fitting. Elements beyond Kr have scalar-relativistic core potentials, and lighter ones no relativity.", "search": "The learned potential OrbMol-v2 searched each molecule's shapes, conformers and spins. It sought the path from random guesses with the bonds half made, and by drawing the free molecules together, and followed each saddle down on both sides. Isomers of one complex are taken to interconvert freely.", "structures": "The lowest few forms of each molecule and the lowest path's saddles were relaxed in ωB97X-D3(BJ), in def2-TZVP with def2-SVP on C and H. So were that path's intermediates, and the reactants' complex and the deepest one where the potential binds them by over 34 kJ/mol, in one whole spin. That functional also gave the harmonic vibrations (by finite differences), the dipoles, the Mayer bond orders and the Hirshfeld charges, whose free atoms are spherical, spin-restricted Hartree–Fock ones.", "energies": "Single points on those structures in def2-TZVPD, with no counterpoise correction. ωB97M-V is the main method, and each molecule has the spin that is lowest in it. Open shells are unrestricted, and so is a singlet saddle, pair's complex or molecule with a partly filled d shell, where ωB97X-D3(BJ) finds that lower. Those states were tested for stability only in that functional, from which the others start. The d⁰ molecules of Cr, Ru and Os were tested too, unless a doubt says otherwise, but are taken as open shells only where all four functionals prefer that by 8 kJ/mol or more, since exact exchange favours it. Other singlet molecules are restricted and untested. r²SCAN has no exact exchange, and usually puts barriers too low. Spin–orbit coupling is left out, but for the levels of free O, OH and halogen atoms, which are from separate first-order PBE0 runs in our DFT code.", "thermal_terms": "Ideal gases at 1 bar, of rigid rotors with unscaled harmonic vibrations, each in one conformer. The entropy of modes under about 100 cm⁻¹ is damped by Grimme's formula. All the methods share these terms.", "rates": "Transition-state theory from the free reactants over each saddle, with Eckart's tunnelling. That is in series with their meeting, as hard spheres 5 Å across, and with the products' parting, by detailed balance with such a meeting (or for a single product, with its falling apart at kT/h). They're forward rates, in the limit of high pressure, with any complex in a steady state. An error of 10 kJ/mol changes one eightfold at 300 °C. The shared entropies' error can be tenfold too, and isn't in the spread."}, "known_errors": ["Against measurements on small molecules, ωB97M-V missed three of our five marks. Its reaction enthalpies are off by 7 kJ/mol on average (8%) in 27 cases with no transition metal, which passed, and by 20 (24%) in 14 with one, which missed. Its 16 rates of abstraction are off threefold on average, which passed. Its 12 other rates are off twentyfold, and their changes between like cases by 106%, which missed. The worst are its only two of transition metals: Ti(NMe2)4 with NH3 is ten million times too slow, for no known reason, and Fe(CO)4 with H2, which changes spin, 20,000 times too fast. Its 20 activation energies are off by 7 kJ/mol (42%), which missed. In that order CCSD(T), which lacks that Ti case, is off by 6%, 16%, elevenfold, eightfold and 21%. Four more cases have no calculated rate. Nearly all the rates are of silanes and germanes, and none is of Mo, W, Ru, Rh or Ir, nor of an exchange between centres, a silylation, an addition to an oxo or a transfer of O.", "In 47 random cases with a rate, most of them small, a separate search from other random starts gave one over ten times higher in 1 (2%), by 300,000 times, and over ten times lower in 2.", "DFT refines only the potential's lowest saddle for a stage, unless that fails. "], "molecules": {"Mo((CH3)3CN)2Cl2": {"spin": "singlet", "reacting_bonds": ["C–H 1.10 Å, order 0.97"], "charges_e": ["Mo +0.70", "C -0.11"], "dipole_D": 4.98, "symmetry_number": 2}, "OH": {"spin": "doublet", "dipole_D": 1.75, "symmetry_number": 1}, "Mo(CH3C(CH2)(CH3)N)((CH3)3CN)Cl2": {"spin": "doublet", "charges_e": ["Mo +0.70"], "dipole_D": 5.01, "symmetry_number": 1}, "H2O": {"spin": "singlet", "reacting_bonds": ["O–H 0.96 Å, order 1.00"], "dipole_D": 2.05, "symmetry_number": 2}}, "reaction_enthalpy_at_298_K_kJ_mol": {"ωB97M-V": -61.0, "PW6B95-D3(BJ)": -61.1, "PBE0-D3(BJ)": -64.0, "r²SCAN-D4": -70.9, "range": "9.9 kJ/mol, 15% of their mean size", "signs": "agree"}, "of_which_zero_point_kJ_mol": -5.4, "reaction_entropy_at_298_K_J_mol_K": 18.9, "ωB97M-V_reaction_free_energy_at_1_bar_kJ_mol": {"100 °C": -68.1, "200 °C": -70.1, "300 °C": -72.3, "400 °C": -74.5}, "paths": [{"whole_spin": "doublet", "tries": 224, "path": "The lowest found. A lower one may exist.", "stages": [{"saddle_between": "the reactants' complex and the products' complex, by descents on the potential, whose saddle is like this one", "imaginary_mode_cm-1": "1124i", "enthalpy_over_the_free_reactants_at_298_K_kJ_mol": {"ωB97M-V": -8.6, "PW6B95-D3(BJ)": -18.2, "PBE0-D3(BJ)": -22.6, "r²SCAN-D4": -34.9, "range": "26.3 kJ/mol, 125% of their mean size", "signs": "agree"}, "of_which_zero_point_kJ_mol": -5.9, "entropy_at_298_K_J_mol_K": -143.2, "parting": ["C–H 1.23 Å, order 0.67"], "forming": ["O–H 1.30 Å, order 0.41"], "charge_on_the_first_reactants_atoms_e": 0.11, "spin_on_them": 0.41, "structure_Å": "Mo 0.00 0.00 0.00; C -1.13 3.72 -1.06; H -1.11 4.81 -0.99; H -2.18 3.38 -1.05; H -0.68 3.42 -2.02; C -0.35 3.09 0.10; C -1.01 3.44 1.43; H -2.04 3.07 1.51; H -0.38 2.89 2.32; H -0.94 4.51 1.67; C 1.12 3.53 0.07; H 1.58 3.25 -0.88; H 1.18 4.63 0.19; H 1.67 3.06 0.90; N -0.44 1.65 -0.04; C 3.73 0.85 -0.44; H 4.82 0.90 -0.27; H 3.33 1.87 -0.39; H 3.56 0.46 -1.45; C 3.07 -0.05 0.61; C 3.66 -1.46 0.55; H 3.54 -1.89 -0.46; H 3.16 -2.12 1.27; H 4.74 -1.43 0.78; C 3.21 0.54 2.02; H 4.28 0.63 2.28; H 2.73 -0.12 2.76; H 2.74 1.52 2.09; N 1.66 -0.17 0.30; Cl -0.41 -0.89 -2.07; Cl -1.07 -0.88 1.84; O 0.27 2.13 3.15; H -0.21 1.30 2.98"}], "lowest_complexes_found": [{"what": "the reactants' complex", "enthalpy_over_the_free_reactants_at_298_K_kJ_mol": {"ωB97M-V": -117.2, "PW6B95-D3(BJ)": -126.6, "PBE0-D3(BJ)": -125.1, "r²SCAN-D4": -146.0, "range": "28.8 kJ/mol, 22% of their mean size", "signs": "agree"}, "entropy_at_298_K_J_mol_K": -132.0, "parting": ["C–H 1.10 Å, order 0.96"], "forming": ["O–H 3.31 Å, order 0.00"], "other_bonds_between_the_two": ["Mo–O 1.91 Å, order 0.99"], "charge_on_the_first_reactants_atoms_e": 0.24, "spin_on_them": 1.03}]}], "rates": {"°C": [100, 200, 300, 400], "log10_rate_constant_cm3_per_molecule_and_s": {"ωB97M-V": [-12.7, -12.8, -12.8, -12.8], "PW6B95-D3(BJ)": [-11.4, -11.7, -11.9, -12.1], "PBE0-D3(BJ)": [-10.8, -11.3, -11.6, -11.7], "r²SCAN-D4": [-9.5, -10.0, -10.4, -10.8], "range": [3.2, 2.8, 2.4, 2.0]}, "ωB97M-V_log10_chance_per_collision": [-3.5, -3.6, -3.7, -3.7], "ωB97M-V_limited_at_300_°C_by": "a saddle", "ωB97M-V_tunnelling_factor_at_the_highest_saddle": [1.0, 1.0, 1.0, 1.0]}, "doubts": ["Some of these results are doubtful; see the notes after them."], "notes_on_the_results": {"doubts": ["In ωB97X-D3(BJ) Mo(CH3C(CH2)(CH3)N)((CH3)3CN)Cl2 has a doublet form at least 65 kJ/mol lower, in which a new C–N bond has formed, so it may not last."]}, "run_times": ["search over shapes, conformers and spins, with the learned potential OrbMol-v2, 2 runs (30 to 31 atoms): 95 to 108 s each on 16 vCPUs (Intel Xeon).", "ωB97X-D3(BJ) relaxations and vibrations, and single points in four functionals, in PySCF, 2 runs (30 to 31 atoms): 3,933 to 7,053 s each on 16 vCPUs (AMD EPYC).", "search over shapes, conformers and spins, with the learned potential OrbMol-v2, 2 runs (2 to 3 atoms): 9 to 13 s each on 4 vCPUs (Intel Xeon).", "ωB97X-D3(BJ) relaxations and vibrations, and single points in four functionals, in PySCF, 2 runs (2 to 3 atoms): 7 to 18 s each on 4 vCPUs (AMD EPYC).", "search for a reaction's path, with the learned potential OrbMol-v2, 2 runs (33 atoms): 891 to 1,051 s each on 16 vCPUs (Intel Xeon).", "ωB97X-D3(BJ) saddle search and vibrations, and single points in four functionals, in PySCF (33 atoms): 10,267 s on 16 vCPUs (AMD EPYC).", "ωB97X-D3(BJ) relaxation of a complex, its vibrations, and single points in four functionals, in PySCF (33 atoms): 15,786 s on 16 vCPUs (AMD EPYC)."]}